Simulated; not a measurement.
{"material": "R-3m Sb(0001) on Fm-3m Mg₂Si(111)", "family": "metals on semiconductors and insulators", "design": {"substrate": "Mg2Si", "film": "Sb", "fit": 1}, "method": "One abrupt interface between two stoichiometric slabs in vacuum, at 0 K, with the film strained to the substrate. Indices are on the axes of each space group's standard setting. Each crystal was relaxed beforehand in r²SCAN+rVV10 in VASP. The learned potential PET-MAD ranked its faces and endings, and with D3 chose the arrangement, and but for magnetic metals and some other magnets set the film's thinning and inner displacements and each slab's far face, which DFT holds as they are. r²SCAN+rVV10 in our DFT code (PAW, 480 eV, dipole correction) relaxed up to 6 Å on each side of the interface, and the same atoms of each slab alone, for up to three pairs of endings. The values are those of the pair with the highest work of separation less the cost of its two cuts, which is the potential's less what the bare slabs gain in DFT. Band edges are those of the unstrained bulk crystals in HSE06, plus any spin–orbit shift from r²SCAN in VASP, lined up by the atoms' potentials in each slab's middle, and followed to the interface along any field there.", "check_against_measurements": {"summary": "The barriers were compared with published measurements on 249 pairs, whatever face was measured and with a pair's two barriers related by its measured gap, and were 0.45 eV off for electrons and 0.53 for holes (root mean square), with the largest misses on wide gaps. Their differences between two substrates under one metal beat predicting none, though for electrons only narrowly without the gaps of over 5 eV, but those between two metals on one substrate didn't: they were 0.44 eV off against 0.38, though 70% of those measured at 0.2 eV or more had the right sign. The works were compared with those of 62 pairs, mostly from liquid drops on ceramics or glass and then raised by 28% (the median by which the solid metals' calculated surface energies exceed their liquids' measured surface tensions), and were 0.76 J/m² too high on average, most of all on nitrides, SiC and diamond, and their differences were worse than predicting none (1.04 against 0.54 J/m²). The dipole is unchecked. Where two metals' barriers were calculated to differ by 0.65 eV or more, the measured difference was typically a third of that, so a ranking of metals is the calculation's, and may not hold in real contacts. The 25 electron barriers that were calculated at 0.6 eV or less, with 1.5 eV or more for holes, were 0.5 eV too low on average. About a fifth of the library was added after this comparison: most of its magnets, ordered alloys and semimetals, every crystal of over 24 atoms, and those with Pr, Nd or a noble gas. Eleven electron barriers with those metals, seven of them Cr's, were then 0.77 eV off, or 0.43 without Cr on BN, which was 2.2 eV too low. Three more were stopped unfinished.", "properties": {"electron barrier": {"bar": "missed, with an error in a change of substrate of 0.63 eV, against a bar of 0.40 and 1.31 for predicting no change", "least_change_taken_as_resolved": "0.65 eV"}, "hole barrier": {"bar": "missed, with an error in a change of substrate of 0.80 eV, against a bar of 0.40 and 1.71 for predicting no change", "least_change_taken_as_resolved": "0.8 eV"}}, "failed": {"a barrier's change between two metals on one substrate": "an error of 0.44 eV, against a bar of 0.40 and 0.38 for predicting no change", "work of separation": "an error in a change of 1.04 J/m², against a bar of 0.45 and 0.54 for predicting no change"}}, "known_limit": "Against measurements of liquid metals on crystals with a gap, this method's works of separation did worse than predicting no change. They are those of ideal, clean faces, and can be many times the measured ones, above all on diamond, SiC and nitrides. Our DFT code often warns that a k-mesh, which is shifted off Γ, lacks the crystal's symmetry. For 107 bulk crystals with that warning, the HSE06 gaps were within 0.1 eV of VASP's. Its effect on the slabs is untested.", "warnings": ["Nothing tests how far the two crystals would react in time, or whether this interface could be grown. Other faces, endings or oxygen contents can give very different values."], "caution": "Some of these results are doubtful; see the notes after them.", "substrate": {"formula": "Mg2Si", "space_group": "Fm-3m", "lattice_lengths_A": [6.322, 6.322, 6.322], "face": "(111)", "cells_in_the_ending": 1, "outer_planes_before_relaxing": "Mg, Si at 0.9 Å, Mg at 1.8 Å", "on_the_relaxed_bare_face": "each element's outermost atom lies at a depth of 0.0 Å for Mg and 0.7 Å for Si", "hse06_gap_eV": 0.54, "r2scan_rvv10_gap_without_spin_orbit_coupling_eV": 0.4, "spin_orbit_coupling_included": false, "bare_ionisation_energy_eV": 3.42, "bare_electron_affinity_eV": 2.88}, "film": {"formula": "Sb", "space_group": "R-3m", "lattice_lengths_A": [4.33, 4.33, 11.337], "face": "(0001)", "cells_in_the_ending": 1, "outer_planes_before_relaxing": "Sb, Sb at 1.5 Å", "note": "The lattice lengths are the unstrained crystal's, and the bare levels the strained film's.", "bare_work_function_eV": 4.56}, "fit": "1 cell of Sb(0001) on 1 of Mg₂Si(111), with [2-1-10] along [10-1], in 17.3 Å² and 29 atoms; the film is strained by +3.2% and +3.2% in the plane and −4.4% along its normal", "values": {"electron_barrier_eV": 0.46, "hole_barrier_eV": 0.08, "work_of_separation_J_per_m2": 0.68, "shortest_distance_across_A": 2.9, "interface_dipole_eV": 1.22}, "standard_errors": {"electron_barrier_eV": 0.2, "hole_barrier_eV": 0.2, "interface_dipole_eV": 0.2}, "definitions": {"electron_barrier_eV": "The substrate's conduction edge less the Fermi level.", "hole_barrier_eV": "The Fermi level less the substrate's valence edge.", "work_of_separation_J_per_m2": "The energy to part the interface into two relaxed slabs, with the film still strained.", "shortest_distance_across_A": "The shortest distance between an atom of the substrate and one of the film.", "interface_dipole_eV": "How far joining raises the film's levels against the substrate's, from where a common vacuum level puts them.", "standard_errors": "Rough allowances for tied endings, a field in a slab, charge in r²SCAN's bands or a semimetal's gap on the k-mesh. They aren't statistical, and leave out the method's own error."}, "search": ["the learned potential PET-MAD, with D3's dispersion, relaxed 32 placings, and has a work of separation of 0.91 J/m² for this one", "Mg₂Si ends, before relaxing and in one cell of its face, in Mg, Si at 0.9 Å, Mg at 1.8 Å", "Sb ends, before relaxing and in one cell of its face, in Sb, Sb at 1.5 Å"], "other_endings": [], "bonding": "shortest distance across 2.90 Å (Sb–Mg, the film's atom first); contacts within 1.17 times their covalent radii and 0.7 Å of both atoms' shortest: Sb–Mg 5.8 per nm² at 2.90 Å", "structure": {"cell_A": [[4.47, 0.0, 0.0], [-2.235, 3.871, 0.0], [0.0, 0.0, 51.84]], "symbols": "Mg Si Mg Mg Si Mg Mg Si Mg Mg Si Mg Mg Si Mg Mg Si Mg Mg Si Mg Sb Sb Sb Sb Sb Sb Sb Sb", "substrate_atoms": 21, "positions_from_the_learned_potential_A": [[0.0, 2.58, 6.59], [0.0, 0.0, 7.27], [2.24, 1.29, 8.26], [0.0, 0.0, 10.04], [2.24, 1.29, 10.97], [-0.0, 2.58, 11.87], [2.24, 1.29, 13.69], [0.0, 2.58, 14.6], [0.0, 0.0, 15.52], [0.0, 2.58, 17.34], [0.0, 0.0, 18.25], [2.24, 1.29, 19.17], [0.0, 0.0, 20.99], [2.24, 1.29, 21.9], [0.0, 2.58, 22.82], [2.24, 1.29, 24.64], [-0.0, 2.58, 25.52], [2.23, 3.87, 26.49], [-0.0, 2.58, 28.3], [2.23, 3.87, 29.2], [2.23, 1.29, 30.08], [0.01, 2.56, 45.25], [2.24, 1.27, 43.81], [2.24, 3.85, 41.55], [0.01, 2.56, 40.12], [2.24, 1.27, 37.97], [2.24, 3.85, 36.54], [0.01, 2.56, 34.34], [2.24, 1.27, 32.96]], "relaxed_positions_A": [[0.0, 2.58, 6.59], [0.0, 0.0, 7.27], [2.24, 1.29, 8.26], [0.0, 0.0, 10.04], [2.24, 1.29, 10.97], [0.0, 2.58, 11.87], [2.24, 1.29, 13.69], [0.0, 2.58, 14.6], [0.0, 0.0, 15.52], [0.0, 2.58, 17.34], [0.0, 0.0, 18.25], [2.24, 1.29, 19.17], [0.0, 0.0, 20.99], [2.24, 1.29, 21.9], [0.0, 2.58, 22.82], [2.24, 1.29, 24.64], [0.0, 2.58, 25.54], [2.24, 3.87, 26.49], [-0.01, 2.58, 28.32], [2.23, 3.87, 29.23], [2.24, 1.29, 30.07], [-0.01, 2.57, 45.29], [2.23, 1.28, 43.85], [2.23, 3.86, 41.59], [-0.0, 2.57, 40.16], [2.23, 1.28, 38.01], [2.26, 3.85, 36.55], [-0.01, 2.57, 34.39], [2.25, 1.27, 32.97]], "largest_force_eV_per_A": 0.016}, "notes_on_the_results": {"warnings": ["The Fermi level has reached r²SCAN's own valence band, whose carriers hold it back, so the barriers are less sure. The edges are read just behind the relaxed atoms.", "Sb has few states at its Fermi level, which its faces, strain or doping can therefore move, and it's calculated without spin–orbit coupling."]}, "run_times": ["structure search with the learned potential PET-MAD and D3 (29 atoms): 102 s on 16 vCPUs (AMD EPYC).", "r²SCAN+rVV10 potentials and edges of a bulk crystal in our DFT code (3 atoms): 5 s on 16 vCPUs (AMD EPYC).", "HSE06 band edges of a bulk crystal in our DFT code (3 atoms): 7 s on 16 vCPUs (AMD EPYC).", "r²SCAN+rVV10 relaxation of a slab in our DFT code, 3 runs (8 to 29 atoms): 20 to 56 s each on 16 vCPUs (AMD EPYC, Intel Xeon).", "r²SCAN+rVV10 single point of a slab in our DFT code, 3 runs (8 to 29 atoms): 59 to 144 s each on 16 vCPUs (Intel Xeon)."]}